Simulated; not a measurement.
{"material": "I4/mmm SrGa₄(101) on Immm K₂PtS₂(011)", "family": "metals on semiconductors and insulators", "design": {"substrate": "K2PtS2", "film": "SrGa4", "fit": 1}, "method": "One abrupt interface between two stoichiometric slabs in vacuum, at 0 K, with the film strained to the substrate. Indices are on the axes of each space group's standard setting. Each crystal was relaxed beforehand in r²SCAN+rVV10 in VASP. The learned potential PET-MAD ranked its faces and endings, and with D3 chose the arrangement, and but for magnetic metals and some other magnets set the film's thinning and inner displacements and each slab's far face, which DFT holds as they are. r²SCAN+rVV10 in our DFT code (PAW, 480 eV, dipole correction) relaxed up to 6 Å on each side of the interface, and the same atoms of each slab alone, for up to three pairs of endings. The values are those of the pair with the highest work of separation less the cost of its two cuts, which is the potential's less what the bare slabs gain in DFT. Band edges are those of the unstrained bulk crystals in HSE06, plus any spin–orbit shift from r²SCAN in VASP, lined up by the atoms' potentials in each slab's middle, and followed to the interface along any field there.", "check_against_measurements": {"summary": "The barriers were compared with published measurements on 249 pairs, whatever face was measured and with a pair's two barriers related by its measured gap, and were 0.45 eV off for electrons and 0.53 for holes (root mean square), with the largest misses on wide gaps. Their differences between two substrates under one metal beat predicting none, though for electrons only narrowly without the gaps of over 5 eV, but those between two metals on one substrate didn't: they were 0.44 eV off against 0.38, though 70% of those measured at 0.2 eV or more had the right sign. The works were compared with those of 62 pairs, mostly from liquid drops on ceramics or glass and then raised by 28% (the median by which the solid metals' calculated surface energies exceed their liquids' measured surface tensions), and were 0.76 J/m² too high on average, most of all on nitrides, SiC and diamond, and their differences were worse than predicting none (1.04 against 0.54 J/m²). The dipole is unchecked. Where two metals' barriers were calculated to differ by 0.65 eV or more, the measured difference was typically a third of that, so a ranking of metals is the calculation's, and may not hold in real contacts. The 25 electron barriers that were calculated at 0.6 eV or less, with 1.5 eV or more for holes, were 0.5 eV too low on average. About a fifth of the library was added after this comparison: most of its magnets, ordered alloys and semimetals, every crystal of over 24 atoms, and those with Pr, Nd or a noble gas. Eleven electron barriers with those metals, seven of them Cr's, were then 0.77 eV off, or 0.43 without Cr on BN, which was 2.2 eV too low. Three more were stopped unfinished.", "properties": {"electron barrier": {"bar": "missed, with an error in a change of substrate of 0.63 eV, against a bar of 0.40 and 1.31 for predicting no change", "least_change_taken_as_resolved": "0.65 eV"}, "hole barrier": {"bar": "missed, with an error in a change of substrate of 0.80 eV, against a bar of 0.40 and 1.71 for predicting no change", "least_change_taken_as_resolved": "0.8 eV"}}, "failed": {"a barrier's change between two metals on one substrate": "an error of 0.44 eV, against a bar of 0.40 and 0.38 for predicting no change", "work of separation": "an error in a change of 1.04 J/m², against a bar of 0.45 and 0.54 for predicting no change"}}, "known_limit": "Against measurements of liquid metals on crystals with a gap, this method's works of separation did worse than predicting no change. They are those of ideal, clean faces, and can be many times the measured ones, above all on diamond, SiC and nitrides. Our DFT code often warns that a k-mesh, which is shifted off Γ, lacks the crystal's symmetry. For 107 bulk crystals with that warning, the HSE06 gaps were within 0.1 eV of VASP's. Its effect on the slabs is untested.", "warnings": ["Nothing tests how far the two crystals would react in time, or whether this interface could be grown. Other faces, endings or oxygen contents can give very different values."], "substrate": {"formula": "K2PtS2", "space_group": "Immm", "lattice_lengths_A": [3.61, 7.057, 9.307], "face": "(011)", "cells_in_the_ending": 1, "outer_planes_before_relaxing": "K, S at 0.5 Å, Pt at 1.7 Å, S at 3.0 Å", "on_the_relaxed_bare_face": "each element's outermost atom lies at a depth of 0.0 Å for K, 0.3 Å for S and 1.6 Å for Pt", "hse06_gap_eV": 2.4, "r2scan_rvv10_gap_without_spin_orbit_coupling_eV": 1.49, "spin_orbit_coupling_included": true, "bare_ionisation_energy_eV": 3.67, "bare_electron_affinity_eV": 1.27}, "film": {"formula": "SrGa4", "space_group": "I4/mmm", "lattice_lengths_A": [4.405, 4.405, 10.643], "face": "(101)", "cells_in_the_ending": 1, "outer_planes_before_relaxing": "Sr, Ga at 1.0 Å, Ga at 1.6 Å, Ga at 2.5 Å", "on_the_relaxed_bare_face": "each element's outermost atom lies at a depth of 0.0 Å for Sr and 0.7 Å for Ga", "note": "The lattice lengths are the unstrained crystal's, and the bare levels the strained film's.", "bare_work_function_eV": 2.28}, "fit": "5 cells of SrGa₄(101) on 6 of K₂PtS₂(011), with [11-1] along [11-1], in 126.5 Å² and 195 atoms; the film is strained by +3.4% and −3.6% in the plane and +0.3% along its normal", "values": {"electron_barrier_eV": 0.53, "hole_barrier_eV": 1.88, "work_of_separation_J_per_m2": 0.88, "shortest_distance_across_A": 2.94, "interface_dipole_eV": 0.48}, "standard_errors": {}, "definitions": {"electron_barrier_eV": "The substrate's conduction edge less the Fermi level.", "hole_barrier_eV": "The Fermi level less the substrate's valence edge.", "work_of_separation_J_per_m2": "The energy to part the interface into two relaxed slabs, with the film still strained.", "shortest_distance_across_A": "The shortest distance between an atom of the substrate and one of the film.", "interface_dipole_eV": "How far joining raises the film's levels against the substrate's, from where a common vacuum level puts them."}, "search": ["the learned potential PET-MAD, with D3's dispersion, relaxed 48 placings of 3 pairs of endings, and has a work of separation of 1.02 J/m² for this one", "K₂PtS₂ ends, before relaxing and in one cell of its face, in K, S at 0.5 Å, Pt at 1.7 Å, S at 3.0 Å", "SrGa₄ ends, before relaxing and in one cell of its face, in Sr, Ga at 1.0 Å, Ga at 1.6 Å, Ga at 2.5 Å"], "other_endings": ["in the same DFT with SrGa₄ ending in Ga, Ga at 0.5 Å, Ga at 1.5 Å, Ga at 2.0 Å, which ranks 0.16 J/m² behind: electron barrier 0.88 eV, hole barrier 1.53 eV, dipole +2.39 eV and work of separation 0.73 J/m², with a bare work function of 4.54 eV for SrGa₄ and Ga–S nearest across (its joined cell's furthest atom, of Ga, moved 0.45 Å)", "in the same DFT with SrGa₄ ending in Ga, Ga at 0.5 Å, Sr at 1.6 Å, Ga at 2.6 Å, which ranks 0.44 J/m² behind: electron barrier 0.85 eV, hole barrier 1.55 eV, dipole +2.06 eV and work of separation 0.50 J/m², with a bare work function of 4.18 eV for SrGa₄ and Ga–S nearest across (its joined cell's furthest atom, of Ga, moved 0.72 Å)"], "bonding": "shortest distance across 2.94 Å (Sr–S, the film's atom first); contacts within 1.17 times their covalent radii and 0.7 Å of both atoms' shortest: Sr–S 5.5 per nm² at 2.94–3.42 Å, Ga–K 6.3 per nm² at 3.33–3.79 Å", "structure": {"cell_A": [[1.805, 5.84, 0.0], [-19.856, 5.84, 0.0], [0.0, 0.0, 48.0]], "symbols": "K S Pt S K K S Pt S K K S Pt S K K S Pt S K K S Pt S K K S Pt S K K S Pt S K K S Pt S K K S Pt S K K S Pt S K K S Pt S K K S Pt S K K S Pt S K K S Pt S K K S Pt S K K S Pt S K K S Pt S K K S Pt S K K S Pt S K K S Pt S K K S Pt S K K S Pt S K K S Pt S K K S Pt S K Ga Ga Ga Ga Sr Ga Ga Ga Ga Sr Ga Ga Ga Ga Sr Ga Ga Ga Ga Sr Ga Ga Ga Ga Sr Ga Ga Ga Ga Sr Ga Ga Ga Ga Sr Ga Ga Ga Ga Sr Ga Ga Ga Ga Sr Ga Ga Ga Ga Sr Ga Ga Ga Ga Sr Ga Ga Ga Ga Sr Ga Ga Ga Ga Sr Ga Ga Ga Ga Sr Ga Ga Ga Ga Sr", "substrate_atoms": 120, "positions_from_the_learned_potential_A": [[-16.25, 7.13, 7.31], [-14.44, 9.7, 7.67], [-16.25, 10.58, 8.92], [-16.25, 5.67, 10.14], [-14.44, 8.32, 10.68], [-18.05, 5.43, 12.8], [-16.25, 8.06, 13.3], [-14.44, 8.99, 14.53], [-16.25, 9.92, 15.75], [-16.25, 6.71, 16.25], [-14.44, 9.7, 18.42], [-14.44, 6.49, 18.93], [-16.25, 7.42, 20.15], [-14.44, 8.34, 21.37], [-16.25, 10.98, 21.88], [-16.25, 8.06, 23.95], [-16.26, 4.83, 24.52], [-14.44, 5.76, 25.71], [-16.24, 6.73, 26.88], [-14.42, 9.23, 27.37], [-12.64, 7.13, 7.31], [-12.64, 3.86, 7.67], [-14.45, 4.74, 8.92], [-12.64, 5.67, 10.14], [-10.83, 8.32, 10.68], [-14.44, 5.43, 12.8], [-12.64, 8.06, 13.3], [-10.83, 8.99, 14.53], [-12.64, 9.92, 15.75], [-12.64, 6.71, 16.25], [-12.64, 3.86, 18.42], [-10.83, 6.49, 18.93], [-12.64, 7.42, 20.15], [-10.83, 8.34, 21.37], [-14.44, 5.14, 21.88], [-12.64, 8.06, 23.94], [-12.61, 4.85, 24.5], [-10.83, 5.78, 25.75], [-12.65, 6.73, 26.9], [-10.81, 9.24, 27.3], [-9.03, 7.13, 7.31], [-9.03, 3.86, 7.67], [-10.84, 4.74, 8.92], [-9.03, 5.67, 10.14], [-7.22, 8.32, 10.68], [-10.83, 5.43, 12.8], [-9.03, 8.06, 13.3], [-9.03, 3.15, 14.53], [-10.83, 4.08, 15.75], [-9.03, 6.71, 16.25], [-9.03, 3.86, 18.42], [-7.22, 6.49, 18.93], [-9.03, 7.42, 20.15], [-7.22, 8.34, 21.37], [-10.83, 5.14, 21.88], [-9.03, 8.07, 23.95], [-8.98, 4.91, 24.54], [-7.22, 5.79, 25.86], [-9.07, 6.71, 27.03], [-9.05, 3.4, 27.24], [-5.42, 7.13, 7.31], [-5.42, 3.86, 7.67], [-7.23, 4.74, 8.92], [-5.42, 5.67, 10.14], [-5.42, 2.48, 10.68], [-7.22, 5.43, 12.8], [-7.22, 2.22, 13.3], [-5.42, 3.15, 14.53], [-7.22, 4.08, 15.75], [-5.42, 6.71, 16.25], [-5.42, 3.86, 18.42], [-3.61, 6.49, 18.93], [-5.42, 7.42, 20.15], [-5.42, 2.5, 21.37], [-7.22, 5.14, 21.88], [-7.21, 2.23, 23.97], [-5.4, 4.94, 24.6], [-3.62, 5.8, 25.92], [-5.45, 6.67, 27.2], [-5.44, 3.38, 27.27], [-0.0, 1.29, 7.31], [-18.05, 9.7, 7.67], [-0.01, 4.74, 8.92], [-18.05, 11.51, 10.14], [-18.05, 8.32, 10.68], [-0.0, 5.43, 12.8], [-0.0, 2.22, 13.3], [-18.05, 8.99, 14.53], [-0.0, 4.08, 15.75], [-0.0, 0.87, 16.25], [-18.05, 9.7, 18.42], [-18.05, 6.49, 18.93], [-0.0, 1.58, 20.15], [-18.05, 8.34, 21.37], [-0.0, 5.14, 21.88], [-0.0, 2.23, 23.96], [-18.09, 10.71, 24.55], [-18.05, 5.76, 25.74], [0.03, 0.89, 26.97], [-18.03, 9.23, 27.35], [-3.61, 1.29, 7.31], [-1.81, 3.86, 7.67], [-3.62, 4.74, 8.92], [-1.81, 5.67, 10.14], [-1.81, 2.48, 10.68], [-3.61, 5.43, 12.8], [-3.61, 2.22, 13.3], [-1.81, 3.15, 14.53], [-3.61, 4.08, 15.75], [-1.81, 6.71, 16.25], [-1.81, 3.86, 18.42], [-1.81, 0.65, 18.93], [-3.61, 1.58, 20.15], [-1.81, 2.5, 21.37], [-3.61, 5.14, 21.88], [-3.61, 2.24, 23.98], [-1.85, 4.94, 24.59], [-0.01, 5.79, 25.83], [-1.77, 6.69, 27.13], [-1.81, 3.39, 27.29], [-5.43, 2.2, 40.69], [-3.28, 3.39, 40.29], [-3.32, 5.8, 39.56], [-3.04, 1.29, 38.72], [-5.46, 3.9, 37.72], [-3.51, 6.35, 36.82], [-3.22, 1.84, 36.15], [-3.27, 4.19, 35.22], [-5.49, 5.52, 34.67], [-5.37, 2.13, 33.66], [-3.47, 4.61, 32.65], [-5.67, 5.98, 32.06], [-3.16, 2.55, 31.08], [-5.34, 3.79, 30.58], [-7.66, 6.22, 29.56], [-1.1, 2.2, 40.69], [-18.8, 9.23, 40.29], [1.01, 5.8, 39.56], [-18.56, 7.13, 38.72], [-1.13, 3.9, 37.72], [-0.98, 0.51, 36.82], [-18.74, 7.68, 36.15], [1.06, 4.19, 35.22], [-1.16, 5.51, 34.67], [-1.04, 2.13, 33.66], [0.85, 4.61, 32.64], [-1.38, 5.95, 32.06], [-18.68, 8.37, 31.09], [-1.0, 3.77, 30.55], [-3.47, 6.24, 29.55], [-16.63, 8.04, 40.69], [-14.47, 9.23, 40.29], [-16.32, 5.8, 39.56], [-14.23, 7.13, 38.72], [-16.65, 9.74, 37.72], [-16.5, 6.35, 36.82], [-14.41, 7.68, 36.15], [-14.46, 10.03, 35.22], [-18.49, 5.51, 34.68], [-16.56, 7.98, 33.65], [-14.64, 10.45, 32.65], [-18.7, 5.93, 32.07], [-14.33, 8.38, 31.1], [-16.53, 9.61, 30.49], [-1.0, 0.45, 29.65], [-12.29, 8.04, 40.69], [-10.14, 9.23, 40.29], [-11.98, 5.8, 39.56], [-9.89, 7.13, 38.72], [-12.32, 9.74, 37.72], [-12.17, 6.35, 36.82], [-10.08, 7.68, 36.15], [-11.93, 4.19, 35.22], [-14.15, 5.52, 34.68], [-12.21, 7.99, 33.65], [-12.08, 4.62, 32.65], [-14.31, 5.95, 32.09], [-10.0, 8.4, 31.08], [-12.21, 9.63, 30.47], [-16.44, 6.28, 29.75], [-7.96, 8.04, 40.69], [-7.61, 3.39, 40.29], [-7.65, 5.8, 39.56], [-5.56, 7.13, 38.72], [-9.79, 3.9, 37.72], [-7.84, 6.35, 36.82], [-5.75, 7.68, 36.15], [-7.6, 4.19, 35.22], [-9.82, 5.52, 34.68], [-7.88, 7.99, 33.65], [-7.77, 4.62, 32.64], [-9.96, 5.98, 32.08], [-7.49, 2.56, 31.07], [-9.68, 3.81, 30.53], [-12.03, 6.25, 29.7]], "relaxed_positions_A": [[-16.25, 7.13, 7.31], [-14.44, 9.7, 7.67], [-16.25, 10.58, 8.92], [-16.25, 5.67, 10.14], [-14.44, 8.32, 10.68], [-18.05, 5.43, 12.8], [-16.25, 8.06, 13.3], [-14.44, 8.99, 14.53], [-16.25, 9.92, 15.75], [-16.25, 6.71, 16.25], [-14.44, 9.7, 18.42], [-14.44, 6.49, 18.93], [-16.25, 7.42, 20.15], [-14.44, 8.34, 21.37], [-16.25, 10.98, 21.88], [-16.25, 8.07, 24.0], [-16.25, 4.85, 24.51], [-14.44, 5.78, 25.71], [-16.24, 6.72, 26.92], [-14.42, 9.26, 27.45], [-12.64, 7.13, 7.31], [-12.64, 3.86, 7.67], [-14.45, 4.74, 8.92], [-12.64, 5.67, 10.14], [-10.83, 8.32, 10.68], [-14.44, 5.43, 12.8], [-12.64, 8.06, 13.3], [-10.83, 8.99, 14.53], [-12.64, 9.92, 15.75], [-12.64, 6.71, 16.25], [-12.64, 3.86, 18.42], [-10.83, 6.49, 18.93], [-12.64, 7.42, 20.15], [-10.83, 8.34, 21.37], [-14.44, 5.14, 21.88], [-12.64, 8.08, 23.99], [-12.62, 4.86, 24.5], [-10.83, 5.8, 25.74], [-12.64, 6.73, 26.92], [-10.81, 9.28, 27.36], [-9.03, 7.13, 7.31], [-9.03, 3.86, 7.67], [-10.84, 4.74, 8.92], [-9.03, 5.67, 10.14], [-7.22, 8.32, 10.68], [-10.83, 5.43, 12.8], [-9.03, 8.06, 13.3], [-9.03, 3.15, 14.53], [-10.83, 4.08, 15.75], [-9.03, 6.71, 16.25], [-9.03, 3.86, 18.42], [-7.22, 6.49, 18.93], [-9.03, 7.42, 20.15], [-7.22, 8.34, 21.37], [-10.83, 5.14, 21.88], [-9.02, 8.08, 23.99], [-8.99, 4.9, 24.52], [-7.22, 5.81, 25.82], [-9.05, 6.73, 27.01], [-9.04, 3.45, 27.29], [-5.42, 7.13, 7.31], [-5.42, 3.86, 7.67], [-7.23, 4.74, 8.92], [-5.42, 5.67, 10.14], [-5.42, 2.48, 10.68], [-7.22, 5.43, 12.8], [-7.22, 2.22, 13.3], [-5.42, 3.15, 14.53], [-7.22, 4.08, 15.75], [-5.42, 6.71, 16.25], [-5.42, 3.86, 18.42], [-3.61, 6.49, 18.93], [-5.42, 7.42, 20.15], [-5.42, 2.5, 21.37], [-7.22, 5.14, 21.88], [-7.21, 2.23, 24.02], [-5.4, 4.91, 24.57], [-3.62, 5.81, 25.85], [-5.43, 6.7, 27.13], [-5.44, 3.44, 27.31], [-0.0, 1.29, 7.31], [-18.05, 9.7, 7.67], [-0.01, 4.74, 8.92], [-18.05, 11.51, 10.14], [-18.05, 8.32, 10.68], [0.0, 5.43, 12.8], [0.0, 2.22, 13.3], [-18.05, 8.99, 14.53], [0.0, 4.08, 15.75], [0.0, 0.87, 16.25], [-18.05, 9.7, 18.42], [-18.05, 6.49, 18.93], [0.0, 1.58, 20.15], [-18.05, 8.34, 21.37], [0.0, 5.14, 21.88], [-0.0, 2.23, 24.01], [-18.08, 10.71, 24.53], [-18.05, 5.78, 25.74], [0.02, 0.88, 26.98], [-18.05, 9.27, 27.42], [-3.61, 1.29, 7.31], [-1.81, 3.86, 7.67], [-3.62, 4.74, 8.92], [-1.81, 5.67, 10.14], [-1.81, 2.48, 10.68], [-3.61, 5.43, 12.8], [-3.61, 2.22, 13.3], [-1.81, 3.15, 14.53], [-3.61, 4.08, 15.75], [-1.81, 6.71, 16.25], [-1.81, 3.86, 18.42], [-1.81, 0.65, 18.93], [-3.61, 1.58, 20.15], [-1.81, 2.5, 21.37], [-3.61, 5.14, 21.88], [-3.61, 2.23, 24.02], [-1.84, 4.91, 24.56], [-0.0, 5.8, 25.8], [-1.79, 6.71, 27.09], [-1.82, 3.44, 27.35], [-5.4, 2.13, 40.71], [-3.25, 3.33, 40.3], [-3.29, 5.74, 39.57], [-3.0, 1.23, 38.74], [-5.43, 3.83, 37.74], [-3.48, 6.29, 36.84], [-3.19, 1.77, 36.16], [-3.24, 4.13, 35.24], [-5.47, 5.48, 34.7], [-5.35, 2.12, 33.69], [-3.47, 4.65, 32.68], [-5.68, 6.01, 32.08], [-3.15, 2.57, 31.11], [-5.34, 3.83, 30.62], [-7.71, 6.26, 29.65], [-1.07, 2.13, 40.71], [-18.77, 9.17, 40.3], [1.04, 5.74, 39.57], [-18.53, 7.07, 38.74], [-1.1, 3.83, 37.74], [-0.95, 0.45, 36.84], [-18.71, 7.61, 36.16], [1.1, 4.13, 35.24], [-1.14, 5.48, 34.7], [-1.03, 2.11, 33.69], [0.85, 4.64, 32.68], [-1.39, 5.99, 32.07], [-18.66, 8.4, 31.13], [-1.0, 3.81, 30.59], [-3.46, 6.28, 29.63], [-16.59, 7.97, 40.71], [-14.44, 9.17, 40.3], [-16.28, 5.74, 39.57], [-14.2, 7.07, 38.74], [-16.62, 9.67, 37.74], [-16.47, 6.29, 36.84], [-14.38, 7.61, 36.16], [-14.43, 9.97, 35.24], [-18.47, 5.48, 34.71], [-16.54, 7.96, 33.7], [-14.65, 10.47, 32.69], [-18.71, 5.96, 32.09], [-14.33, 8.39, 31.14], [-16.53, 9.63, 30.54], [-0.97, 0.47, 29.74], [-12.26, 7.97, 40.71], [-10.11, 9.17, 40.3], [-11.95, 5.74, 39.57], [-9.86, 7.07, 38.74], [-12.29, 9.67, 37.74], [-12.14, 6.29, 36.84], [-10.05, 7.61, 36.16], [-11.9, 4.13, 35.24], [-14.13, 5.48, 34.72], [-12.2, 7.97, 33.69], [-12.09, 4.64, 32.68], [-14.34, 5.97, 32.11], [-10.0, 8.41, 31.11], [-12.23, 9.65, 30.53], [-16.45, 6.3, 29.82], [-7.93, 7.97, 40.71], [-7.58, 3.33, 40.3], [-7.62, 5.74, 39.57], [-5.53, 7.07, 38.74], [-9.76, 3.83, 37.74], [-7.81, 6.29, 36.84], [-5.72, 7.61, 36.16], [-7.57, 4.13, 35.24], [-9.8, 5.48, 34.7], [-7.87, 7.97, 33.69], [-7.77, 4.65, 32.68], [-9.98, 6.01, 32.09], [-7.48, 2.59, 31.1], [-9.69, 3.83, 30.57], [-12.08, 6.28, 29.78]], "largest_force_eV_per_A": 0.015}, "run_times": ["structure search with the learned potential PET-MAD and D3 (195 atoms): 238 s on 16 vCPUs (Intel Xeon).", "r²SCAN+rVV10 potentials and edges of a bulk crystal in our DFT code (5 atoms): 10 s on 16 vCPUs (Intel Xeon).", "HSE06 band edges of a bulk crystal in our DFT code (5 atoms): 16 s on 16 vCPUs (Intel Xeon).", "r²SCAN+rVV10 relaxation of a slab in our DFT code, 2 runs (195 atoms): 586 to 665 s each on 60 vCPUs (AMD EPYC, Intel Xeon).", "r²SCAN+rVV10 single point of a slab in our DFT code, 2 runs (195 atoms): 252 to 282 s each on 60 vCPUs (AMD EPYC, Intel Xeon).", "r²SCAN+rVV10 relaxation of a slab in our DFT code, 4 runs (75 to 120 atoms): 195 to 295 s each on 16 vCPUs (Intel Xeon).", "r²SCAN+rVV10 single point of a slab in our DFT code, 4 runs (75 to 120 atoms): 76 to 192 s each on 16 vCPUs (AMD EPYC, Intel Xeon).", "r²SCAN+rVV10 relaxation of a slab in our DFT code (195 atoms): 1,826 s on 60 vCPUs (AMD EPYC).", "r²SCAN+rVV10 single point of a slab in our DFT code (195 atoms): 715 s on 60 vCPUs (AMD EPYC)."]}